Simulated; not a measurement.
{"formula": "SrRh2(P2O7)2", "space_group": "P-1", "property": "phonon spectrum", "method": {"name": "harmonic phonons by finite displacements in r²SCAN", "program": "The DFT code for the forces and phonopy 4.13 for the dynamical matrices, with our own scripts for the force constants, their interpolation and the sums", "known_error": "In our tests of r²SCAN on insulators without moments, the highest optical frequency at Γ, without any longitudinal shift, was typically 1.3% from the measured one (91 crystals) and the entropy at 298 K 1.2% (62), with nine in ten within about 6 and 4%, but one soft polar mode was 30% too low. Those tests had phonopy's usual interpolation, and not this one, which hasn't been tested against measurement. It's least sure for the softest sound waves, which it can make too stiff or too soft, and so for the displacements, above all in layers, chains or molecules."}, "notes": ["The force constants are from frozen waves at 8 distinct wavevectors, on a superlattice that is at least 9 Å across. One further wave was calculated apart, and the interpolation doesn't use it.", "The LO–TO splitting is from Born charges and ε∞ found by perturbation theory with r²SCAN.", "The optical frequencies at Γ are without the shift of the longitudinal modes.", "On a superlattice under 10 Å across the displacements may be off by 5% or more, since it has few of the long waves on which they rest.", "The sums over the modes are given whether or not the crystal survives to each temperature, and leave out anharmonicity and thermal expansion.", "An instability between the calculated wavevectors could be missed, as could a weak one to a uniform strain.", "The Debye temperature is that of a Debye spectrum with the same mean frequency, and can lie far from the usual one, which rests on the sound waves.", "Wavevectors q are in the reciprocal axes of the conventional cell.", "The remaining notes are on the crystal's structure and ground state.", "In our tests on compounds of Rh, Ir, Pd, Pt or Au with oxygen or a halogen, the gap in r²SCAN was typically 30 to 50% narrower than HSE06's, which may itself be too wide."], "values": {"has_imaginary_modes": false, "highest_frequency_cm-1": 1240, "optical_frequencies_at_gamma_cm-1": [59, 93, 106, 124, 128, 137, 143, 179, 185, 196, 196, 208, 225, 232, 247, 258, 263, 270, 288, 311, 335, 337, 352, 374, 384, 395, 398, 408, 421, 442, 474, 480, 485, 500, 519, 527, 529, 549, 574, 580, 591, 604, 621, 639, 740, 761, 921, 950, 962, 995, 1004, 1014, 1028, 1058, 1067, 1109, 1112, 1138, 1168, 1214], "highest_longitudinal_frequency_at_gamma_cm-1": 1230, "frequencies_at_zone_boundary_cm-1": {"q = (0, 1/2, 0)": [36, 74, 80, 91, 93, 130, 134, 138, 148, 153, 167, 175, 182, 185, 204, 216, 221, 241, 253, 258, 279, 296, 300, 326, 328, 347, 361, 390, 403, 407, 407, 435, 439, 479, 487, 492, 507, 521, 522, 534, 564, 570, 574, 595, 601, 637, 662, 732, 759, 934, 945, 985, 1001, 1007, 1022, 1045, 1052, 1072, 1102, 1134, 1177, 1181, 1213], "q = (0, 0, 1/2)": [51, 68, 76, 81, 98, 102, 116, 120, 130, 142, 153, 173, 201, 204, 211, 223, 233, 244, 245, 270, 276, 294, 310, 330, 331, 359, 369, 392, 393, 401, 407, 434, 441, 472, 484, 487, 502, 518, 527, 534, 547, 570, 580, 600, 615, 624, 633, 748, 758, 926, 938, 998, 999, 1014, 1024, 1036, 1047, 1080, 1103, 1137, 1160, 1190, 1212], "q = (0, 1/2, 1/2)": [51, 68, 81, 90, 98, 106, 119, 131, 142, 154, 164, 171, 184, 193, 209, 217, 246, 253, 257, 266, 268, 281, 308, 320, 332, 347, 367, 381, 400, 406, 412, 419, 443, 473, 481, 501, 505, 521, 524, 542, 554, 569, 576, 597, 609, 618, 670, 732, 756, 928, 952, 964, 1006, 1020, 1021, 1035, 1064, 1076, 1107, 1116, 1144, 1200, 1213], "q = (1/2, 1/2, 1/2)": [63, 89, 95, 99, 114, 124, 137, 153, 159, 169, 185, 193, 194, 200, 204, 218, 219, 241, 243, 256, 261, 289, 296, 323, 325, 349, 352, 379, 392, 398, 411, 416, 421, 475, 493, 495, 505, 516, 522, 535, 563, 568, 578, 597, 621, 627, 644, 744, 756, 926, 938, 977, 996, 1006, 1012, 1031, 1054, 1085, 1099, 1142, 1151, 1179, 1235], "q = (1/2, 0, 0)": [70, 74, 95, 105, 114, 121, 128, 151, 160, 166, 185, 186, 186, 200, 206, 219, 231, 244, 248, 260, 269, 276, 294, 319, 332, 345, 353, 373, 392, 397, 398, 421, 425, 476, 479, 490, 508, 527, 536, 550, 563, 571, 580, 594, 622, 633, 637, 735, 755, 929, 936, 986, 996, 1008, 1021, 1038, 1039, 1084, 1101, 1140, 1160, 1176, 1232], "q = (1/2, 0, 1/2)": [70, 82, 101, 106, 117, 120, 128, 133, 159, 174, 177, 188, 190, 193, 209, 216, 243, 246, 249, 264, 266, 270, 298, 319, 327, 342, 363, 364, 386, 395, 403, 408, 445, 468, 484, 497, 508, 512, 537, 539, 566, 570, 588, 592, 628, 629, 635, 741, 752, 922, 950, 971, 997, 997, 1023, 1038, 1055, 1083, 1110, 1139, 1150, 1170, 1233], "q = (1/2, 1/2, 0)": [73, 89, 91, 97, 118, 132, 145, 150, 156, 161, 167, 182, 188, 196, 203, 228, 234, 239, 250, 261, 264, 288, 294, 328, 333, 346, 362, 362, 387, 396, 407, 413, 433, 469, 485, 498, 506, 512, 530, 537, 560, 566, 578, 592, 624, 628, 644, 738, 761, 923, 948, 971, 1001, 1007, 1011, 1039, 1040, 1082, 1110, 1139, 1143, 1184, 1240]}, "dispersion_cm-1": {"(ζ, 0, 0)": {"ζ = 0": [0, 0, 0, 71, 94, 106, 124, 128, 137, 143, 179, 187, 196, 196, 208, 225, 232, 248, 258, 263, 271, 289, 311, 337, 337, 356, 383, 384, 395, 399, 409, 421, 443, 474, 480, 485, 505, 519, 529, 530, 557, 576, 580, 591, 604, 621, 648, 740, 761, 928, 950, 966, 997, 1004, 1028, 1036, 1058, 1102, 1110, 1112, 1168, 1209, 1214], "ζ = 1/4*": [58, 67, 70, 87, 103, 113, 121, 131, 150, 163, 168, 178, 194, 202, 221, 225, 235, 239, 248, 264, 274, 281, 309, 324, 338, 343, 362, 385, 391, 399, 404, 427, 430, 471, 487, 491, 499, 520, 529, 547, 554, 574, 583, 600, 609, 630, 639, 738, 756, 929, 943, 978, 998, 1004, 1024, 1034, 1048, 1093, 1106, 1136, 1158, 1187, 1227], "ζ = 1/2": [70, 74, 95, 105, 114, 121, 128, 151, 160, 166, 185, 186, 186, 200, 206, 219, 231, 244, 248, 260, 269, 276, 294, 319, 332, 345, 353, 373, 392, 397, 398, 421, 425, 476, 479, 490, 508, 527, 536, 550, 563, 571, 580, 594, 622, 633, 637, 735, 755, 929, 936, 986, 996, 1008, 1021, 1038, 1039, 1084, 1101, 1140, 1160, 1176, 1232]}, "(0, ζ, 0)": {"ζ = 0": [0, 0, 0, 59, 93, 106, 128, 129, 137, 143, 179, 187, 196, 196, 208, 228, 232, 247, 258, 263, 270, 299, 311, 336, 337, 353, 376, 384, 395, 398, 408, 421, 442, 474, 480, 486, 506, 519, 529, 529, 564, 576, 580, 591, 605, 621, 662, 740, 761, 931, 950, 980, 1004, 1005, 1028, 1037, 1058, 1068, 1112, 1137, 1168, 1184, 1214], "ζ = 1/4*": [31, 48, 65, 81, 86, 112, 124, 129, 145, 148, 178, 181, 193, 199, 200, 217, 226, 245, 257, 265, 274, 287, 316, 331, 335, 342, 365, 391, 398, 404, 407, 432, 439, 475, 484, 489, 505, 521, 525, 532, 564, 572, 578, 593, 603, 628, 662, 736, 760, 933, 948, 982, 1003, 1006, 1024, 1042, 1055, 1070, 1107, 1135, 1172, 1184, 1213], "ζ = 1/2": [36, 74, 80, 91, 93, 130, 134, 138, 148, 153, 167, 175, 182, 185, 204, 216, 221, 241, 253, 258, 279, 296, 300, 326, 328, 347, 361, 390, 403, 407, 407, 435, 439, 479, 487, 492, 507, 521, 522, 534, 564, 570, 574, 595, 601, 637, 662, 732, 759, 934, 945, 985, 1001, 1007, 1022, 1045, 1052, 1072, 1102, 1134, 1177, 1181, 1213]}, "(0, 0, ζ)": {"ζ = 0": [0, 0, 0, 59, 106, 109, 124, 128, 137, 143, 179, 185, 196, 196, 209, 225, 233, 247, 258, 263, 270, 288, 311, 335, 337, 352, 378, 384, 395, 400, 408, 421, 449, 474, 480, 485, 504, 519, 529, 530, 550, 575, 580, 591, 616, 621, 640, 745, 761, 921, 950, 984, 1004, 1012, 1028, 1033, 1058, 1070, 1112, 1123, 1168, 1186, 1214], "ζ = 1/4*": [37, 47, 57, 61, 98, 113, 114, 129, 135, 143, 162, 180, 199, 204, 211, 221, 233, 244, 252, 264, 281, 284, 315, 330, 334, 355, 374, 387, 397, 399, 408, 427, 446, 473, 481, 487, 503, 519, 527, 533, 548, 572, 580, 596, 615, 622, 637, 746, 760, 923, 945, 989, 1003, 1013, 1026, 1034, 1052, 1075, 1107, 1130, 1164, 1188, 1213], "ζ = 1/2": [51, 68, 76, 81, 98, 102, 116, 120, 130, 142, 153, 173, 201, 204, 211, 223, 233, 244, 245, 270, 276, 294, 310, 330, 331, 359, 369, 392, 393, 401, 407, 434, 441, 472, 484, 487, 502, 518, 527, 534, 547, 570, 580, 600, 615, 624, 633, 748, 758, 926, 938, 998, 999, 1014, 1024, 1036, 1047, 1080, 1103, 1137, 1160, 1190, 1212]}}, "density_of_states": {"bin_width_cm-1": 100, "percent_of_modes": [6, 15, 14, 12, 11, 12, 5, 3, 0, 6, 8, 6, 2]}, "mean_frequency_cm-1": 508, "mean_frequency_by_element_cm-1": {"Sr": 112, "Rh": 258, "P": 637, "O": 535}, "debye_temperature_of_the_mean_frequency_K": 975, "widest_gap_cm-1": 159, "branch_groups": [{"branches": 33, "range_cm-1": [0, 449], "kinetic_energy_percent": {"O": 62, "Rh": 16, "P": 13}}, {"branches": 14, "range_cm-1": [467, 670], "kinetic_energy_percent": {"O": 76, "P": 20}}, {"branches": 2, "range_cm-1": [732, 762], "kinetic_energy_percent": {"P": 51, "O": 49}}, {"branches": 2, "range_cm-1": [921, 952], "kinetic_energy_percent": {"O": 79, "P": 20}}, {"branches": 12, "range_cm-1": [962, 1240], "kinetic_energy_percent": {"O": 70, "P": 30}}], "zero_point_energy_meV_per_atom": 94.5, "vibrational_free_energy_meV_per_atom": {"50 K": 94, "100 K": 93, "200 K": 86, "298 K": 73, "600 K": 2, "1000 K": -143}, "vibrational_entropy_J_per_K_mol_atoms": {"50 K": 1.0, "100 K": 3.8, "200 K": 10.0, "298 K": 15.6, "600 K": 28.7, "1000 K": 40.3}, "isochoric_heat_capacity_J_per_K_mol_atoms": {"50 K": 2.3, "100 K": 6.1, "200 K": 12.0, "298 K": 15.9, "600 K": 21.4, "1000 K": 23.5}, "isochoric_specific_heat_at_298_K_J_per_g_K": 0.52, "mean_on_site_force_constant_N_per_m": {"Sr": 91, "Rh": 532, "P": 975, "O": 373}, "rms_displacement_along_one_axis_at_298_K_Å": {"Sr": 0.111, "Rh": 0.058, "P": 0.066, "O": 0.091}, "rms_displacement_along_one_axis_at_0_K_Å": {"Sr": 0.047, "Rh": 0.03, "P": 0.039, "O": 0.057}, "rms_displacement_by_axis_at_298_K_Å": {"Sr": {"a": 0.138, "b": 0.079, "c": 0.111}, "Rh": {"a": 0.058, "b": 0.056, "c": 0.059}, "P": {"a": 0.064, "b": 0.064, "c": 0.069}, "O": {"a": 0.093, "b": 0.093, "c": 0.088}}}, "structure": {"cell": {"a": 4.785, "b": 7.136, "c": 7.758, "alpha": 91.18, "beta": 91.66, "gamma": 107.78}, "sites": [["Sr", "1a", 0, 0, 0], ["Rh", "1b", 0, 0, 0.5], ["Rh", "1e", 0.5, 0.5, 0], ["P", "2i", 0.0507, 0.6309, 0.7617], ["P", "2i", 0.3784, 0.7593, 0.3073], ["O", "2i", 0.0892, 0.3522, 0.0646], ["O", "2i", 0.1043, 0.8272, 0.677], ["O", "2i", 0.1759, 0.8901, 0.2968], ["O", "2i", 0.1789, 0.5404, 0.3488], ["O", "2i", 0.3377, 0.5852, 0.7839], ["O", "2i", 0.3969, 0.1974, 0.5471], ["O", "2i", 0.4986, 0.758, 0.124]], "relaxed_in": "r²SCAN", "starting_structure": "a guess, made by putting other elements into another crystal's structure, and relaxing or resizing it with learned potentials"}, "ground_state": {"method": "r²SCAN", "program": "dft", "energy_above_hull_meV_per_atom": 0, "magnetic_order": "none"}, "notes_on_the_results": {"notes": ["For the interpolation, each force constant, apart from the dipoles' part, which is summed by Ewald's method, is shared among its pair's periodic images, with weights that fall as the seventh power of their distance, and the shares are then adjusted to meet Born and Huang's conditions of rotational invariance and zero stress. That leaves the modes at the superlattice's own wavevectors as they were calculated.", "Calculated apart, the lowest mode is 27 cm⁻¹ at q = (1/8, 0, 0), where the interpolation gives 27.", "The zone's boundary is listed only where a wave doubles the cell. The softest mode there has 71% of its kinetic energy on Sr and 17% on O, and moves the atoms mostly along a. Sr moves furthest.", "The dispersion's lines are in the reciprocal axes of the conventional cell, and run from Γ up to the wave that doubles the primitive cell. A point with * is interpolated, which is least sure for the lowest branches, and can make a real mode imaginary, or an imaginary one real. At ζ = 0 the longitudinal modes have their shift for that direction. On a superlattice under 10 Å across, a low mode with * can be off by half or more, as one was in our test of HfVGe."]}, "run_times": {"this_property": ["r²SCAN single point, 342 runs: from 7 s (21 atoms, 96 k-points) to 6.9 min (168 atoms, 18 k-points) on 16 vCPUs, summing to 3.9 h.", "r²SCAN DFPT permittivity and Born charges with their ground state (21 atoms, 60 k-points, further k-points of its own for the field's response): 60 s on 16 vCPUs (Intel Xeon).", "phonopy, phonon spectrum and thermal properties from given force constants (21 atoms): 9 s on 4 vCPUs (AMD EPYC).", "phonopy, phonon spectrum and thermal properties from given force constants (21 atoms): 59 s on 1 vCPU (Intel Xeon).", "phonopy, phonon density of states from given force constants (21 atoms): 21 s on 1 vCPU (Intel Xeon).", "phonopy, phonon dispersion from given force constants (21 atoms): 1 s on 1 vCPU (Intel Xeon).", "Together these used 63 vCPU-hours."]}}